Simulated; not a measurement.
{"formula": "FrLaS2", "space_group": "R-3m", "property": "band gap", "method": {"name": "HSE06, without phonons or spin–orbit coupling, but for the values that name the coupling", "program": "dft", "known_error": "In our tests on 150 semiconductors to which it gave 1 to 4 eV, HSE06 missed the measured gap by 0.3 eV on average, and was up to about 1 eV too narrow in ionic ones."}, "notes": ["HSE06's band edges were sought on its k-mesh, at points where the ground state's bands lie at or near their edges, and where its own levels pointed to a narrower gap. So a place that symmetry doesn't fix is usually taken from those bands, and is only rough.", "The change that spin–orbit coupling makes to the gap is from HSE06 made self-consistent with it.", "In our tests on 16 gaps under 4 eV, HSE06 with the coupling was 0.2 eV narrower than measured on average, and it can be 1 eV narrower in an ionic crystal.", "Coordinates of k are in the reciprocal axes of the conventional cell.", "The remaining notes are on the crystal's structure and ground state.", "Nearly all the compounds of Fr from which the hull is built are copies of like elements' compounds, so a missing competing phase is likelier than usual."], "values": {"band_gap_eV": 3.28, "gap_type": "indirect", "valence_top_at": "near k = (0.25, 0.02, 0.9)", "conduction_bottom_at": "zone-boundary point k = (0, 0.5, 1)", "least_direct_gap_eV": 3.45, "least_direct_gap_at": "zone-boundary point k = (0, 0.5, 1)", "band_gap_with_spin_orbit_eV": 3.22, "least_direct_gap_with_spin_orbit_eV": 3.35}, "structure": {"cell": {"a": 4.32, "c": 24.57}, "sites": [["Fr", "3a", 0, 0, 0], ["La", "3b", 0, 0, 0.5], ["S", "6c", 0, 0, 0.2282]], "relaxed_in": "r²SCAN+rVV10", "starting_structure": "a guess, made by putting other elements into another crystal's structure, with its cell estimated from like compounds, by learned potentials and a fit to DFT's volumes"}, "ground_state": {"method": "r²SCAN+rVV10", "program": "dft", "energy_above_hull_meV_per_atom": 0, "band_gap_eV": 2.72, "band_gap_with_spin_orbit_eV": 2.69, "magnetic_order": "none"}, "run_times": {"this_property": ["HSE06 single point with band energies, 2 runs (4 atoms): 7 s (32 k-points, bands at 1 k-point) and 16 s (81 k-points, bands at 4 k-points) on 16 vCPUs (Intel Xeon).", "HSE06+SOC single point with band energies (4 atoms, 32 k-points, bands at 1 k-point): 4.9 min on 16 vCPUs (Intel Xeon).", "Together these used 84 vCPU-minutes."]}}